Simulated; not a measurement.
{"formula": "Zr2NiRh5", "space_group": "Pbam", "property": "plasma frequency and Fermi velocity", "method": {"name": "r²SCAN", "program": "The DFT code and BoltzTraP2 26.3.1", "known_error": "In our tests on 28 metals, its plasma frequencies missed the measured ones by 13% in the median and were mostly too high, most of all in the magnets Fe and FeSn, at 1.7 and 2.6 times the measured."}, "notes": ["BoltzTraP2 interpolated the bands from 2652 irreducible k-points. The sums over the Fermi surface are at 300 K, without spin–orbit coupling. The plasma frequency is Drude's, unscreened. All electrons are taken to have one mean free path λ, which isn't calculated. Correlations that make electrons heavier are left out."], "structure": {"cell": {"a": 5.502, "b": 10.99, "c": 3.922}, "sites": [["Zr", "4g", 0.243, 0.3745, 0], ["Ni", "2b", 0, 0, 0.5], ["Rh", "2d", 0, 0.5, 0.5], ["Rh", "4g", 0.2379, 0.1221, 0], ["Rh", "4h", 0.0096, 0.7512, 0.5]], "relaxed_in": "r²SCAN", "starting_structure": "a guess, made by putting other elements into another crystal's structure, and relaxing or resizing it with learned potentials"}, "values": {"plasma_frequency_eV": 4.68, "rms_fermi_velocity_1e5_m_per_s": 4.0, "resistivity_times_mean_free_path_1e-16_ohm_m2": 9.74, "lowest_plasma_frequency_eV": 4.24, "highest_plasma_frequency_eV": 5.06, "resistivity_times_mean_free_path_along_best_axis_1e-16_ohm_m2": 8.67, "resistivity_times_mean_free_path_along_worst_axis_1e-16_ohm_m2": 11.8}, "ground_state": {"method": "r²SCAN", "program": "dft", "energy_above_hull_meV_per_atom": 6, "magnetic_order": "none"}, "notes_on_the_results": {"notes": ["The plasma frequency is 5.06 eV along a, 4.71 along c and 4.24 along b, with a root mean square of 4.68. On their own k-mesh, these sums have 0.78 states per eV and atom at the Fermi level.", "The resistivity times λ is 8.67 × 10⁻¹⁶ Ω m² along a, 9.29 along c and 11.8 along b, with a harmonic mean of 9.74."]}, "run_times": {"this_property": ["r²SCAN single point with band energies, 14 runs (16 atoms, 180 k-points): from 8 s (bands at 64 k-points) to 83 s (bands at 320 k-points) on 16 vCPUs, summing to 8.7 min.", "BoltzTraP2, band interpolation and Boltzmann transport, 5 runs (16 atoms, 14 bands): from 3 s (64 irreducible k-points) to 40 s (2,652 irreducible k-points) on 4 vCPUs, summing to 64 s.", "Together these used 2.4 vCPU-hours."]}}